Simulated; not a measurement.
{"reaction": "TaI5 + SiH2Cl2 → TaClI4 + SiH2ClI", "what": "Exchange of ligands in the gas: I on Ta changes places with Cl on the Si of SiH2Cl2.", "about": "One reaction of two uncharged molecules in the gas. The first is a precursor for atomic layer or chemical vapour deposition, a fragment of one or the product of its earlier exchanges, and the other a co-reactant, etchant, by-product or radical that it may meet. Such reactions run where doses overlap, and are only analogues of those on a surface. The reaction was listed by rule, so the same pair may react faster in another way, and its molecules may never have been made. Each is taken as a monomer, though some, such as BH3 and many of Al's, dimerise. Formulas show which atoms are joined, and no multiple bonds.", "method": {"program": "PySCF 2.15.1, in Gaussian basis sets with density fitting. Elements beyond Kr have scalar-relativistic core potentials, and lighter ones no relativity.", "search": "The learned potential OrbMol-v2 searched each molecule's shapes, conformers and spins. It sought the path from random guesses with the bonds half made, and by drawing the free molecules together, and followed each saddle down on both sides. Isomers of one complex are taken to interconvert freely.", "structures": "The lowest few forms of each molecule and the lowest path's saddles were relaxed in ωB97X-D3(BJ), in def2-TZVP with def2-SVP on C and H. So were that path's intermediates, and the reactants' complex and the deepest one where the potential binds them by over 34 kJ/mol, in one whole spin. That functional also gave the harmonic vibrations (by finite differences), the dipoles, the Mayer bond orders and the Hirshfeld charges, whose free atoms are spherical, spin-restricted Hartree–Fock ones.", "energies": "Single points on those structures in def2-TZVPD, with no counterpoise correction. ωB97M-V is the main method, and each molecule has the spin that is lowest in it. Open shells are unrestricted, and so is a singlet saddle, pair's complex or molecule with a partly filled d shell, where ωB97X-D3(BJ) finds that lower. Those states were tested for stability only in that functional, from which the others start. The d⁰ molecules of Cr, Ru and Os were tested too, unless a doubt says otherwise, but are taken as open shells only where all four functionals prefer that by 8 kJ/mol or more, since exact exchange favours it. Other singlet molecules are restricted and untested. r²SCAN has no exact exchange, and usually puts barriers too low. Spin–orbit coupling is left out, but for the levels of free O, OH and halogen atoms, which are from separate first-order PBE0 runs in our DFT code.", "CCSD(T)": "On restricted Hartree–Fock orbitals with a frozen core, in def2-TZVPP, plus MP2's change on going to def2-QZVPP. It isn't extrapolated to a complete basis. Transition metals' outer s and p shells, and the d shells of Ga to Br and In to I, are correlated in these valence bases with no counterpoise correction, which overbinds their saddles and complexes (by up to 26 kJ/mol, or 39%, in a few tests in MP2).", "thermal_terms": "Ideal gases at 1 bar, of rigid rotors with unscaled harmonic vibrations, each in one conformer. The entropy of modes under about 100 cm⁻¹ is damped by Grimme's formula. All the methods share these terms.", "rates": "Transition-state theory from the free reactants over each saddle, with Eckart's tunnelling. That is in series with their meeting, as hard spheres 5 Å across, and with the products' parting, by detailed balance with such a meeting (or for a single product, with its falling apart at kT/h). They're forward rates, in the limit of high pressure, with any complex in a steady state. An error of 10 kJ/mol changes one eightfold at 300 °C. The shared entropies' error can be tenfold too, and isn't in the spread."}, "known_errors": ["Against measurements on small molecules, ωB97M-V missed three of our five marks. Its reaction enthalpies are off by 7 kJ/mol on average (8%) in 27 cases with no transition metal, which passed, and by 20 (24%) in 14 with one, which missed. Its 16 rates of abstraction are off threefold on average, which passed. Its 12 other rates are off twentyfold, and their changes between like cases by 106%, which missed. The worst are its only two of transition metals: Ti(NMe2)4 with NH3 is ten million times too slow, for no known reason, and Fe(CO)4 with H2, which changes spin, 20,000 times too fast. Its 20 activation energies are off by 7 kJ/mol (42%), which missed. In that order CCSD(T), which lacks that Ti case, is off by 6%, 16%, elevenfold, eightfold and 21%. Four more cases have no calculated rate. Nearly all the rates are of silanes and germanes, and none is of Mo, W, Ru, Rh or Ir, nor of an exchange between centres, a silylation, an addition to an oxo or a transfer of O.", "In 47 random cases with a rate, most of them small, a separate search from other random starts gave one over ten times higher in 1 (2%), by 300,000 times, and over ten times lower in 2.", "DFT refines only the potential's lowest saddle for a stage, unless that fails. "], "molecules": {"TaI5": {"spin": "singlet", "reacting_bonds": ["Ta–I 2.61 Å, order 1.26"], "charges_e": ["Ta +0.34"], "dipole_D": 0.01, "symmetry_number": 6}, "SiH2Cl2": {"spin": "singlet", "reacting_bonds": ["Si–Cl 2.04 Å, order 1.18"], "charges_e": ["Si +0.35"], "dipole_D": 1.23, "symmetry_number": 2}, "TaClI4": {"spin": "singlet", "reacting_bonds": ["Ta–Cl 2.31 Å, order 1.17"], "charges_e": ["Ta +0.38"], "dipole_D": 0.32, "symmetry_number": 3}, "SiH2ClI": {"spin": "singlet", "reacting_bonds": ["Si–I 2.41 Å, order 1.18"], "charges_e": ["Si +0.30"], "dipole_D": 1.06, "symmetry_number": 1}}, "reaction_enthalpy_at_298_K_kJ_mol": {"ωB97M-V": -2.0, "PW6B95-D3(BJ)": 4.9, "PBE0-D3(BJ)": 1.0, "r²SCAN-D4": -3.0, "CCSD(T)": 6.9, "range": "9.9 kJ/mol, of values near zero", "signs": "differ"}, "of_which_zero_point_kJ_mol": -0.4, "reaction_entropy_at_298_K_J_mol_K": 16.8, "ωB97M-V_reaction_free_energy_at_1_bar_kJ_mol": {"100 °C": -8.5, "200 °C": -10.7, "300 °C": -12.9, "400 °C": -15.2}, "paths": [{"whole_spin": "singlet", "tries": 192, "path": "The lowest found. A lower one may exist.", "stages": [{"saddle_between": "the reactants' complex and the products' complex, by descents in DFT", "imaginary_mode_cm-1": "130i", "enthalpy_over_the_free_reactants_at_298_K_kJ_mol": {"ωB97M-V": 66.3, "PW6B95-D3(BJ)": 53.1, "PBE0-D3(BJ)": 57.0, "r²SCAN-D4": 72.0, "range": "18.9 kJ/mol, 30% of their mean size", "signs": "agree"}, "of_which_zero_point_kJ_mol": 2.5, "entropy_at_298_K_J_mol_K": -180.2, "parting": ["Ta–I 2.80 Å, order 0.76", "Si–Cl 2.28 Å, order 0.71"], "forming": ["Ta–Cl 2.59 Å, order 0.54", "Si–I 2.73 Å, order 0.63"], "charge_on_the_first_reactants_atoms_e": 0.06, "structure_Å": "Ta 0.00 0.00 0.00; I 0.40 -2.11 -1.81; I 0.63 -1.44 2.05; I -2.54 -0.75 0.00; I 2.51 0.66 -0.54; I -0.56 2.37 0.93; Cl 0.34 -2.04 -5.11; Si 0.52 -0.36 -3.90; H 1.93 -0.05 -3.61; H -0.08 0.59 -4.86; Cl -0.52 0.96 -2.34"}]}], "rates": {"°C": [100, 200, 300, 400], "log10_rate_constant_cm3_per_molecule_and_s": {"ωB97M-V": [-25.2, -23.1, -21.7, -20.7], "PW6B95-D3(BJ)": [-23.3, -21.6, -20.5, -19.7], "PBE0-D3(BJ)": [-23.9, -22.1, -20.9, -20.0], "r²SCAN-D4": [-26.0, -23.7, -22.2, -21.2], "range": [2.7, 2.1, 1.7, 1.5]}, "ωB97M-V_log10_chance_per_collision": [-15.6, -13.5, -12.2, -11.2], "ωB97M-V_limited_at_300_°C_by": "a saddle", "ωB97M-V_tunnelling_factor_at_the_highest_saddle": [1.0, 1.0, 1.0, 1.0]}, "run_times": ["search over shapes, conformers and spins, with the learned potential OrbMol-v2, 4 runs (5 to 6 atoms): 13 to 23 s each on 4 vCPUs (AMD EPYC, Intel Xeon).", "ωB97X-D3(BJ) relaxations and vibrations, and single points in four functionals, in PySCF, 2 runs (6 atoms): 1,069 to 1,245 s each on 8 vCPUs (AMD EPYC).", "ωB97X-D3(BJ) relaxations and vibrations, and single points in four functionals, in PySCF, 2 runs (5 atoms): 66 to 95 s each on 4 vCPUs (AMD EPYC).", "search for a reaction's path, with the learned potential OrbMol-v2, 2 runs (11 atoms): 292 to 404 s each on 16 vCPUs (AMD EPYC).", "ωB97X-D3(BJ) saddle search and vibrations, and single points in four functionals, in PySCF (11 atoms): 5,521 s on 16 vCPUs (AMD EPYC).", "CCSD(T) in a triple-zeta basis, and MP2 in that and a quadruple-zeta one, in PySCF (6 atoms): 3,998 s on 32 vCPUs (AMD EPYC).", "CCSD(T) in a triple-zeta basis, and MP2 in that and a quadruple-zeta one, in PySCF, 2 runs (5 atoms): 63 to 82 s each on 4 vCPUs (AMD EPYC).", "CCSD(T) in a triple-zeta basis, and MP2 in that and a quadruple-zeta one, in PySCF (6 atoms): 3,257 s on 16 vCPUs (AMD EPYC)."]}